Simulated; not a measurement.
{"property": "how strain changes a point defect's energies", "host": "monoclinic HfO2", "formula": "HfO2", "defect": "Ti on a site of Hf paired with an interstitial Li", "symbol": "Ti_Hf–Li_i", "method": "Plane-wave PAW DFT, in a supercell of 144 sites with one k-point away from Γ, Gaussian smearing of 0.01 eV and no symmetry, at 0 K and without vibrations, dispersion or spin–orbit coupling. Each charge starts from its own lowest site, structure and spin, which a search of many sites, rebonded shapes and random moves had found in r²SCAN and HSE06, without strain and with an older build. HSE06 relaxed the atoms to 0.005 eV/Å without strain, and to 0.01 at each strain of the series. DD-r²SCAN and r²SCAN each moved the atoms again, without strain. Each method has its own lattice and elastic constants, and its cutoff's middle is 510 eV in HSE06, 570 eV in DD-r²SCAN and 570 eV in r²SCAN. DD-r²SCAN is a dielectric-dependent global hybrid on r²SCAN, whose 22.0% of exact exchange is the inverse of r²SCAN's optical permittivity. Each relaxed cell was searched for lower electronic states, with an open shell's net spin held. A strained one starts from the unstrained structure and magnetic order, so another form may come lower under strain. Dipoles come from the stress less the perfect supercell's, averaged over the defect's own symmetry. Charged formation energies have Kumagai and Oba's correction, with r²SCAN's static permittivity and its slope in the strain. Their dipoles take the band edge's own slope, in place of the program's estimated offset.", "known_error": "Against measurements, and as a share of their mean size, HSE06 missed the volumes of 12 dopants in Si, Ge, GaAs and diamond by 20% on average, the pressure shifts of 16 levels in Si, Ge, GaAs and InP by 19%, and the traceless dipoles of 6 defects in Si and diamond by 26%, with every clear sign right. Most of those levels' shifts are largely the band's own. No other host was checked, and so no oxide or nitride.", "definitions": "Strain and stress are positive in tension. The conventional cell's a lies along x and its b in the plane of x and y, and tensors are listed as xx, yy, zz, yz, xz and xy. The elastic dipole is minus the formation energy's slope in the strain, with the atoms' chemical potentials fixed. The relaxation volume is that energy's slope in the pressure, where 1 Å³ is 6.24 meV/GPa. It's the crystal's change of volume at a fixed number of sites. An atom's listed neighbours are only its nearest, and may leave out bonds that are over about a tenth longer. A charged defect's values depend on where its electrons go, and have the Fermi level tied to the valence band's top unless they name the conduction band. Where a strain splits either edge, dipoles and slopes take its mean, while the series takes the highest valence state and the lowest conduction one. Under biaxial strain the crystal is a film on the named plane with a free face, and under uniaxial stress a bar along the named direction with free sides, both by linear elasticity. The values hold only for the printed form and its copies under the host's symmetry. Any form on an unlike site or along an unlike bond wasn't strained, though it can lie close in energy and have slopes of the other sign.", "notes": ["By the search it can also take the charge +2, at which it wasn't strained.", "All the methods share a supercell and k-point that needn't have the host's symmetry. Where an unpaired electron has nearly equal orbitals to choose from, that can pick one or turn the dipole."], "host_crystal": {"space_group": "P2_1/c", "a_b_c_Å": {"HSE06": [5.127, 5.174, 5.302], "DD-r²SCAN": [5.102, 5.164, 5.274], "r²SCAN": [5.113, 5.182, 5.295]}, "β_in_HSE06_degrees": 99.6, "volume_per_atom_Å3": {"HSE06": 11.56, "DD-r²SCAN": 11.42, "r²SCAN": 11.53}, "bulk_modulus_GPa": {"HSE06": 209, "DD-r²SCAN": 202, "r²SCAN": 195}, "elastic_constants_in_HSE06_GPa": {"C11": 358, "C12": 180, "C13": 107, "C15": 45, "C22": 421, "C23": 174, "C25": -9, "C33": 305, "C35": 2, "C44": 97, "C46": -11, "C55": 101, "C66": 141}, "band_gap_eV": {"HSE06": 5.72, "DD-r²SCAN": 6.59, "r²SCAN": 4.59}, "gap_under_pressure_meV_per_GPa": {"HSE06": 0.4, "DD-r²SCAN": 7.8, "r²SCAN": 5.4}, "dipole_to_add_per_unit_charge_for_the_conduction_band_in_HSE06_eV": [0.9, 1.7, -2.1, 0.0, -2.7, 0.0]}, "states": [{"charge": 1, "net_spin_μB": 0, "structure_in_HSE06": {"point_group_within_0.1_Å": "1", "in_words": "One Ti has 5 O at 1.86 to 2.09 Å, 1 O at 2.27 Å and 1 Li at 2.40 Å, and lies 0.31 Å from a site of Hf, which in the perfect crystal has 7 neighbours at a mean 2.15 Å. One Li lies between the sites, with 4 O at 1.82 to 2.08 Å, 1 Ti at 2.40 Å and 1 Hf at 2.67 Å.", "nearest_atoms_Å": ["Li -0.55 -0.26 1.05", "Ti 0.54 0.24 -1.03", "O -1.56 -1.68 1.58", "O -1.02 0.80 2.54", "O -0.16 0.85 -2.64", "O -0.51 1.52 -0.03", "O -1.05 -0.87 -1.02", "O 1.15 -1.15 0.66", "O 2.08 1.30 -1.70", "O 1.63 -1.29 -1.94", "Hf -2.86 -0.23 2.38"]}, "Bader_charges_and_volumes_in_HSE06": "Ti +2.41 e and 7.0 Å³; Li +0.87 e and 2.6 Å³; the perfect host's Hf +2.77 e and 9.8 Å³; the perfect host's O -1.39 e and 12.5 Å³", "elastic_dipole_eV": {"HSE06": [-5.3, -4.1, 1.2, 0.2, -0.4, 5.9], "DD-r²SCAN": [-6.2, -4.5, -0.4, 0.0, -1.3, 5.7], "r²SCAN": [-5.7, -3.8, -1.0, -0.1, -1.8, 5.0]}, "relaxation_volume_Å3": {"HSE06": -1.5, "DD-r²SCAN": -2.2, "r²SCAN": -2.3}, "relaxation_volume_with_the_Fermi_level_at_the_conduction_band_Å3": {"HSE06": -1.5, "DD-r²SCAN": -0.9, "r²SCAN": -1.4}, "slopes_of_the_formation_energy": {"meV_per_%_of_biaxial_strain": {"(0 0 1)": {"HSE06": 104, "DD-r²SCAN": 99, "r²SCAN": 80}}, "meV_per_%_of_strain_under_uniaxial_stress": {"[1 0 0]": {"HSE06": 37, "DD-r²SCAN": 37, "r²SCAN": 33}}}}, {"charge": 0, "net_spin_μB": 1, "structure_in_HSE06": {"point_group_within_0.04_Å": "1", "in_words": "One Ti has 6 O at 2.02 to 2.23 Å, 1 Li at 2.31 Å and 1 O at 2.41 Å, and lies 0.23 Å from a site of Hf, which in the perfect crystal has 7 neighbours at a mean 2.15 Å. One Li lies between the sites, with 5 O at 1.85 to 2.08 Å, 1 Ti at 2.31 Å and 1 Hf at 2.67 Å. The largest moments, in μB, are 0.86 on Ti.", "nearest_atoms_Å": ["Li -0.66 -0.23 0.94", "Ti 0.64 0.21 -0.93", "O -1.60 -1.68 1.60", "O -1.05 0.78 2.55", "O -0.19 0.88 -2.63", "O -1.12 -0.86 -0.96", "O 2.16 1.34 -1.72", "O 1.15 -1.23 0.70", "O 1.66 -1.34 -1.94", "O -0.61 1.63 0.02", "O 1.74 1.28 0.94", "Hf -2.89 -0.23 2.40"]}, "Bader_charges_and_volumes_in_HSE06": "Ti +2.07 e and 8.1 Å³; Li +0.87 e and 2.6 Å³", "elastic_dipole_eV": {"HSE06": [-0.7, -1.2, -1.2, -0.9, -2.7, 2.7], "DD-r²SCAN": [-0.6, -1.3, -0.6, -1.0, -3.0, 2.8], "r²SCAN": [-0.6, -1.1, -0.7, -1.0, -2.9, 2.8]}, "relaxation_volume_Å3": {"HSE06": -0.4, "DD-r²SCAN": 0.1, "r²SCAN": 0.0}, "slopes_of_the_formation_energy": {"meV_per_%_of_biaxial_strain": {"(0 0 1)": {"HSE06": -1, "DD-r²SCAN": 4, "r²SCAN": 1}}, "meV_per_%_of_strain_under_uniaxial_stress": {"[1 0 0]": {"HSE06": -12, "DD-r²SCAN": -15, "r²SCAN": -13}}}}, {"charge": -1, "net_spin_μB": 2, "structure_in_HSE06": {"point_group_within_0.04_Å": "1", "in_words": "One Li lies between the sites, with 5 O at 1.88 to 2.15 Å, 1 Ti at 2.31 Å and 1 Hf at 2.67 Å. One Ti has 7 O at 2.09 to 2.38 Å and 1 Li at 2.31 Å, and lies 0.25 Å from a site of Hf, which in the perfect crystal has 7 neighbours at a mean 2.15 Å. The largest moments, in μB, are 1.55 on Ti.", "nearest_atoms_Å": ["Li -0.72 0.24 0.89", "Ti 0.70 -0.22 -0.87", "O -1.61 1.71 1.64", "O -1.07 -0.75 2.59", "O -1.20 0.89 -0.92", "O -0.17 -0.86 -2.66", "O -0.66 -1.64 0.09", "O 1.15 1.30 0.78", "O 2.29 -1.37 -1.79", "O 1.70 1.42 -1.93", "O 1.74 -1.27 0.99", "Hf -2.90 0.27 2.43"]}, "Bader_charges_and_volumes_in_HSE06": "Li +0.87 e and 2.7 Å³; Ti +1.63 e and 9.7 Å³", "elastic_dipole_eV": {"HSE06": [6.4, 1.8, 1.2, 0.9, -4.8, -2.1], "DD-r²SCAN": [7.6, 2.0, 3.2, 0.9, -5.2, -2.0], "r²SCAN": [6.2, 0.9, 2.2, 0.7, -5.2, -2.2]}, "relaxation_volume_Å3": {"HSE06": 3.2, "DD-r²SCAN": 5.0, "r²SCAN": 4.1}, "relaxation_volume_with_the_Fermi_level_at_the_conduction_band_Å3": {"HSE06": 3.2, "DD-r²SCAN": 3.7, "r²SCAN": 3.2}, "slopes_of_the_formation_energy": {"meV_per_%_of_biaxial_strain": {"(0 0 1)": {"HSE06": -88, "DD-r²SCAN": -82, "r²SCAN": -66}}, "meV_per_%_of_strain_under_uniaxial_stress": {"[1 0 0]": {"HSE06": -79, "DD-r²SCAN": -92, "r²SCAN": -83}}}}], "levels": [{"transition": "(+1/0)", "above_the_valence_band_eV": {"HSE06": 3.35, "DD-r²SCAN": 3.69, "r²SCAN": 2.92}, "growth_of_its_distance_from_the_valence_band_meV_per_GPa": {"HSE06": 7, "DD-r²SCAN": 14, "r²SCAN": 14}, "growth_of_its_distance_from_the_conduction_band_meV_per_GPa": {"HSE06": -7, "DD-r²SCAN": -6, "r²SCAN": -8}}, {"transition": "(0/-1)", "above_the_valence_band_eV": {"HSE06": 4.88, "DD-r²SCAN": 5.31, "r²SCAN": 4.05}, "growth_of_its_distance_from_the_valence_band_meV_per_GPa": {"HSE06": 23, "DD-r²SCAN": 31, "r²SCAN": 26}, "growth_of_its_distance_from_the_conduction_band_meV_per_GPa": {"HSE06": -22, "DD-r²SCAN": -23, "r²SCAN": -20}}], "agreement_of_the_methods": "Each of the defect's volumes and slopes has 3 methods. Of the 13 that aren't close to zero, they agree on every sign, and their range is a median 25% of the largest size. They agree on the order of the charges' volumes.", "series_in_HSE06": {"hydrostatic_pressure": {"volume_change_%": [-1.5, 0.0, 1.5], "pressure_GPa": [3.05, 0.0, -3.16], "band_gap_eV": [5.732, 5.718, 5.723], "charge_+1": {"change_in_formation_energy_meV": [-45, 0, 16], "the_same_at_the_conduction_band_meV": [-31, 0, 21], "mean_distance_from_Ti_to_its_4_nearest_O_Å": [1.942, 1.929, 1.925], "mean_distance_from_Li_to_its_3_nearest_O_Å": [1.888, 1.892, 1.897]}, "charge_0": {"change_in_formation_energy_meV": [-6, 0, 7], "mean_distance_from_Ti_to_its_6_nearest_O_Å": [2.09, 2.098, 2.105], "mean_distance_from_Li_to_its_3_nearest_O_Å": [1.929, 1.951, 1.974]}, "charge_-1": {"change_in_formation_energy_meV": [74, 0, -57], "mean_distance_from_Li_to_its_4_nearest_O_Å": [1.974, 1.974, 1.979], "mean_distance_from_Ti_to_its_6_nearest_O_Å": [2.174, 2.186, 2.199]}, "(+1/0)_above_the_valence_band_eV": [3.389, 3.351, 3.341], "(0/-1)_above_the_valence_band_eV": [4.962, 4.881, 4.817]}, "biaxial_strain_on_(0 0 1)": {"strain_%": [-2.0, -1.0, 0.0, 1.0, 2.0], "stress_GPa": [-8.91, -4.41, 0.0, 4.24, 8.28], "volume_change_per_unit_strain": 1.08, "band_gap_eV": [5.882, 5.782, 5.718, 5.67, 5.63], "rise_of_the_valence_top_beyond_its_mean_slope_meV": [-37, -8, 0, -7, -28], "charge_+1": {"change_in_formation_energy_meV": [-265, -117, 0, 89, 146], "the_same_at_the_conduction_band_meV": [-102, -54, 0, 40, 58], "mean_distance_from_Ti_to_its_4_nearest_O_Å": [1.912, 1.92, 1.929, 1.939, 1.955], "mean_distance_from_Li_to_its_3_nearest_O_Å": [1.862, 1.878, 1.892, 1.901, 1.905]}, "charge_0": {"change_in_formation_energy_meV": [-12, -4, 0, -7, -24], "mean_distance_from_Ti_to_its_6_nearest_O_Å": [2.07, 2.083, 2.098, 2.113, 2.127], "mean_distance_from_Li_to_its_3_nearest_O_Å": [1.997, 1.97, 1.951, 1.934, 1.922]}, "charge_-1": {"change_in_formation_energy_meV": [195, 90, 0, -88, -175], "mean_distance_from_Li_to_its_4_nearest_O_Å": [1.97, 1.972, 1.974, 1.979, 1.988], "mean_distance_from_Ti_to_its_6_nearest_O_Å": [2.156, 2.171, 2.186, 2.201, 2.216]}, "(+1/0)_above_the_valence_band_eV": [3.604, 3.465, 3.351, 3.255, 3.18], "(0/-1)_above_the_valence_band_eV": [5.088, 4.975, 4.881, 4.801, 4.73]}, "uniaxial_stress_along_[1 0 0]": {"strain_%": [-1.0, 0.0, 1.0], "stress_GPa": [-2.48, 0.0, 2.59], "volume_change_per_unit_strain": 0.49, "band_gap_eV": [5.737, 5.718, 5.7], "charge_+1": {"change_in_formation_energy_meV": [-35, 0, 37], "the_same_at_the_conduction_band_meV": [-16, 0, 19], "mean_distance_from_Ti_to_its_4_nearest_O_Å": [1.927, 1.929, 1.932], "mean_distance_from_Li_to_its_3_nearest_O_Å": [1.885, 1.892, 1.9]}, "charge_0": {"change_in_formation_energy_meV": [12, 0, -14], "mean_distance_from_Ti_to_its_6_nearest_O_Å": [2.094, 2.098, 2.103], "mean_distance_from_Li_to_its_3_nearest_O_Å": [1.95, 1.951, 1.946]}, "charge_-1": {"change_in_formation_energy_meV": [79, 0, -80], "mean_distance_from_Li_to_its_4_nearest_O_Å": [1.986, 1.974, 1.963], "mean_distance_from_Ti_to_its_6_nearest_O_Å": [2.181, 2.186, 2.191]}, "(+1/0)_above_the_valence_band_eV": [3.397, 3.351, 3.3], "(0/-1)_above_the_valence_band_eV": [4.949, 4.881, 4.816]}}, "run_times": ["HSE06 relaxation and search for lower states of the perfect supercell, in the DFT code (144 atoms): 42 s on one H200.", "HSE06 relaxation and search for lower states, in the DFT code, 3 runs (145 atoms): 50 to 76 s each on one H100.", "HSE06 relaxations and searches for lower states under strain of the perfect supercell, in the DFT code, 2 runs (144 atoms): 76 to 92 s each on one H200.", "HSE06 relaxations and searches for lower states under strain of the perfect supercell, in the DFT code (144 atoms): 138 s on one H100.", "HSE06 relaxations and searches for lower states under strain, in the DFT code, 3 runs (145 atoms): 290 to 386 s each on one H100.", "DD-r²SCAN relaxation and search for lower states of the perfect supercell, in the DFT code (144 atoms): 56 s on one H200.", "DD-r²SCAN relaxation and search for lower states, in the DFT code, 3 runs (145 atoms): 57 to 93 s each on one H100.", "r²SCAN relaxation and search for lower states of the perfect supercell, in the DFT code (144 atoms): 178 s on 16 vCPUs (AMD EPYC).", "r²SCAN relaxation and search for lower states, in the DFT code, 3 runs (145 atoms): 154 to 401 s each on 16 vCPUs (AMD EPYC, AMD EPYC 9755, Intel Xeon)."]}